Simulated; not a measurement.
{"formula": "Fr2SeBr4", "space_group": "I4/mmm", "property": "Bader charges", "method": {"name": "r²SCAN+rVV10, with Bader's analysis of the density", "program": "our DFT code", "known_error": "In our tests on over 100 crystals, our DFT code's and VASP's mean charges of an element differed by 0.01 e in the median, and by about 0.3 e at most, in perchlorates, where our DFT code's match a calculation with all the electrons."}, "notes": ["A Bader charge is not an oxidation state: in a salt it's usually smaller, and in an alloy it also counts how the atoms share the space.", "Our own script averages the atoms' charges, and gives any maximum of the density on a bond between two like atoms of a non-metal or metalloid to those atoms.", "The values leave out spin–orbit coupling.", "The remaining notes are on the crystal's structure and ground state.", "Nearly all the compounds of Fr from which the hull is built are copies of like elements' compounds, so a missing competing phase is likelier than usual.", "The gap of a halide in r²SCAN+rVV10 is typically 25 to 35% too narrow, by our tests."], "values": {"mean_charges_e": {"Fr": 0.86, "Se": 0.36, "Br": -0.52}, "mean_basin_volumes_Å3": {"Fr": 43.2, "Se": 28.5, "Br": 39.5}}, "structure": {"cell": {"a": 7.776, "c": 10.009}, "sites": [["Fr", "4d", 0, 0.5, 0.25], ["Se", "2a", 0, 0, 0], ["Br", "8h", 0.2384, 0.2384, 0]], "relaxed_in": "r²SCAN+rVV10", "starting_structure": "a guess, made by putting other elements into another crystal's structure, with its cell estimated from like compounds, by learned potentials and a fit to DFT's volumes"}, "ground_state": {"method": "r²SCAN+rVV10", "program": "our DFT code", "energy_above_hull_meV_per_atom": 65, "magnetic_order": "none"}, "notes_on_the_results": {"notes": ["The basins leave out 10% of the cell, where the density is under 0.001 electrons per bohr³."]}, "run_times": {"this_property": ["Our DFT code, r²SCAN+rVV10 single point with Bader charges (7 atoms, 5×5×5 k-mesh): 41 s on 4 vCPUs (Intel Xeon)."]}}